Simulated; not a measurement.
{"reaction": "TaF5 + SiH2 → Ta(SiH2F)F4", "what": "Insertion in the gas: SiH2 inserts into the Ta–F bond.", "about": "One reaction of two uncharged molecules in the gas. The first is a precursor for atomic layer or chemical vapour deposition, a fragment of one or the product of its earlier exchanges, and the other a co-reactant, etchant, by-product or radical that it may meet. Such reactions run where doses overlap, and are only analogues of those on a surface. The reaction was listed by rule, so the same pair may react faster in another way, and its molecules may never have been made. Each is taken as a monomer, though some, such as BH3 and many of Al's, dimerise. Formulas show which atoms are joined, and no multiple bonds.", "method": {"program": "PySCF 2.15.1, in Gaussian basis sets with density fitting. Elements beyond Kr have scalar-relativistic core potentials, and lighter ones no relativity.", "search": "The learned potential OrbMol-v2 searched each molecule's shapes, conformers and spins. It sought the path from random guesses with the bonds half made, and by drawing the free molecules together, and followed each saddle down on both sides. Isomers of one complex are taken to interconvert freely.", "structures": "The lowest few forms of each molecule and the lowest path's saddles were relaxed in ωB97X-D3(BJ), in def2-TZVP with def2-SVP on C and H. So were that path's intermediates, and the reactants' complex and the deepest one where the potential binds them by over 34 kJ/mol, in one whole spin. That functional also gave the harmonic vibrations (by finite differences), the dipoles, the Mayer bond orders and the Hirshfeld charges, whose free atoms are spherical, spin-restricted Hartree–Fock ones.", "energies": "Single points on those structures in def2-TZVPD, with no counterpoise correction. ωB97M-V is the main method, and each molecule has the spin that is lowest in it. Open shells are unrestricted, and so is a singlet saddle, pair's complex or molecule with a partly filled d shell, where ωB97X-D3(BJ) finds that lower. Those states were tested for stability only in that functional, from which the others start. The d⁰ molecules of Cr, Ru and Os were tested too, unless a doubt says otherwise, but are taken as open shells only where all four functionals prefer that by 8 kJ/mol or more, since exact exchange favours it. Other singlet molecules are restricted and untested. r²SCAN has no exact exchange, and usually puts barriers too low. Spin–orbit coupling is left out, but for the levels of free O, OH and halogen atoms, which are from separate first-order PBE0 runs in our DFT code.", "CCSD(T)": "On restricted Hartree–Fock orbitals with a frozen core, in def2-TZVPP, plus MP2's change on going to def2-QZVPP. It isn't extrapolated to a complete basis. Transition metals' outer s and p shells, and the d shells of Ga to Br and In to I, are correlated in these valence bases with no counterpoise correction, which overbinds their saddles and complexes (by up to 26 kJ/mol, or 39%, in a few tests in MP2).", "thermal_terms": "Ideal gases at 1 bar, of rigid rotors with unscaled harmonic vibrations, each in one conformer. The entropy of modes under about 100 cm⁻¹ is damped by Grimme's formula. All the methods share these terms.", "rates": "Transition-state theory from the free reactants over each saddle, with Eckart's tunnelling. That is in series with their meeting, as hard spheres 5 Å across, and with the products' parting, by detailed balance with such a meeting (or for a single product, with its falling apart at kT/h). They're forward rates, in the limit of high pressure, with any complex in a steady state. An error of 10 kJ/mol changes one eightfold at 300 °C. The shared entropies' error can be tenfold too, and isn't in the spread."}, "known_errors": ["Against measurements on small molecules, ωB97M-V missed three of our five marks. Its reaction enthalpies are off by 7 kJ/mol on average (8%) in 27 cases with no transition metal, which passed, and by 20 (24%) in 14 with one, which missed. Its 16 rates of abstraction are off threefold on average, which passed. Its 12 other rates are off twentyfold, and their changes between like cases by 106%, which missed. The worst are its only two of transition metals: Ti(NMe2)4 with NH3 is ten million times too slow, for no known reason, and Fe(CO)4 with H2, which changes spin, 20,000 times too fast. Its 20 activation energies are off by 7 kJ/mol (42%), which missed. In that order CCSD(T), which lacks that Ti case, is off by 6%, 16%, elevenfold, eightfold and 21%. Four more cases have no calculated rate. Nearly all the rates are of silanes and germanes, and none is of Mo, W, Ru, Rh or Ir, nor of an exchange between centres, a silylation, an addition to an oxo or a transfer of O.", "In 47 random cases with a rate, most of them small, a separate search from other random starts gave one over ten times higher in 1 (2%), by 300,000 times, and over ten times lower in 2.", "DFT refines only the potential's lowest saddle for a stage, unless that fails. "], "molecules": {"TaF5": {"spin": "singlet", "reacting_bonds": ["Ta–F 1.85 Å, order 1.07"], "charges_e": ["Ta +1.04"], "dipole_D": 0.01, "symmetry_number": 6}, "SiH2": {"spin": "singlet", "dipole_D": 0.27, "symmetry_number": 2}, "Ta(SiH2F)F4": {"spin": "singlet", "reacting_bonds": ["Ta–Si 2.62 Å, order 0.97", "Si–F 1.61 Å, order 1.08"], "charges_e": ["Ta +0.84", "Si +0.30"], "dipole_D": 1.07, "symmetry_number": 1}}, "the_parted_bond_in_the_product": "Ta–F 3.57 Å, order 0.02", "reaction_enthalpy_at_298_K_kJ_mol": {"ωB97M-V": -165.2, "PW6B95-D3(BJ)": -179.2, "PBE0-D3(BJ)": -186.2, "r²SCAN-D4": -186.1, "CCSD(T)": -166.3, "range": "21.0 kJ/mol, 12% of their mean size", "signs": "agree"}, "of_which_zero_point_kJ_mol": 16.0, "reaction_entropy_at_298_K_J_mol_K": -136.5, "ωB97M-V_reaction_free_energy_at_1_bar_kJ_mol": {"100 °C": -113.8, "200 °C": -99.4, "300 °C": -85.1, "400 °C": -70.8}, "paths": [{"whole_spin": "singlet", "tries": 64, "path": "The lowest found. A lower one may exist.", "stages": [{"no_barrier": "On the potential the free reactants can fall together into the product with no barrier. ωB97X-D3(BJ) single points at 22 places on that approach, from +0 to -193 kJ/mol over those molecules in their lowest spins, show none over 4 kJ/mol, though one between two of them wouldn't show, and that functional and basis tend to bind more than ωB97M-V does."}]}], "rates": {"no_saddle": "The methods enter only by the reaction's free energy, so their agreement says nothing of the rate's error.", "°C": [100, 200, 300, 400], "log10_rate_constant_cm3_per_molecule_and_s": {"hard spheres": [-9.4, -9.3, -9.3, -9.2]}, "ωB97M-V_log10_chance_per_collision": [0.0, 0.0, 0.0, 0.0], "ωB97M-V_limited_at_300_°C_by": "the reactants' meeting, so this is only a ceiling, and the need to line up can make the real rate far lower"}, "doubts": ["A single product has to lose its energy in collisions, so at a reactor's low pressure the rate can be far lower, or the product may fall apart in another way."], "run_times": ["search over shapes, conformers and spins, with the learned potential OrbMol-v2, 3 runs (3 to 9 atoms): 13 to 27 s each on 4 vCPUs (AMD EPYC, Intel Xeon).", "ωB97X-D3(BJ) relaxations and vibrations, and single points in four functionals, in PySCF, 2 runs (6 to 9 atoms): 149 to 436 s each on 8 vCPUs (AMD EPYC, Intel Xeon).", "ωB97X-D3(BJ) relaxations and vibrations, and single points in four functionals, in PySCF (3 atoms): 13 s on 4 vCPUs (AMD EPYC).", "search for a reaction's path, with the learned potential OrbMol-v2 (9 atoms): 153 s on 16 vCPUs (AMD EPYC).", "ωB97X-D3(BJ) single points along a path, in PySCF (9 atoms): 180 s on 8 vCPUs (AMD EPYC).", "CCSD(T) in a triple-zeta basis, and MP2 in that and a quadruple-zeta one, in PySCF (6 atoms): 641 s on 8 vCPUs (AMD EPYC).", "CCSD(T) in a triple-zeta basis, and MP2 in that and a quadruple-zeta one, in PySCF (3 atoms): 7 s on 4 vCPUs (AMD EPYC).", "CCSD(T) in a triple-zeta basis, and MP2 in that and a quadruple-zeta one, in PySCF (9 atoms): 650 s on 16 vCPUs (AMD EPYC)."]}